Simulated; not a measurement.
{"material": "amorphous Si₆₂Y₂₇Ta₁₁ oxide", "family": "silicate, aluminate and oxynitride glasses", "design": {"Al": 0, "Mg": 0, "Sr": 0, "La": 0, "Y": 27, "Sc": 0, "Ta": 11, "Ti": 0, "nitrogen": 0}, "nominal_atomic_percent": {"Si": 21.23, "Y": 9.25, "Ta": 3.77, "O": 65.75}, "method": "One small cell of this glass, which a learned potential quenched from the melt. r²SCAN in the DFT code relaxed the atoms without spin, in a cell whose volume the potential had set, and HSE06 was run on the result. A gap lies between a cell's highest filled and lowest empty levels at Γ, so tail and defect states count. The formation energy is from the elements' crystals and O₂ and N₂ molecules, with no correction. The quench is many orders of magnitude faster than any real melt's, and the glass has no hydrogen or pores, so a deposited film may be denser or lighter. This composition may crystallise or unmix when it is really melted.", "check_against_measurements": "None of these values has been checked against measurements.", "atoms_in_the_cell": {"O": 50, "Si": 16, "Ta": 3, "Y": 7}, "shows_crystalline_order": false, "formation_energy_ev_per_atom": -3.146, "r2scan_gap_ev": 4.101, "hse06_gap_ev": 5.261, "relaxation": {"converged": true, "steps": 8, "energy_change_ev": -0.141, "largest_force_left_ev_per_angstrom": 0.053}, "structure_from_the_learned_potential": {"cubic_cell_side_angstrom": 10.287, "positions_angstrom": {"O": [[6.672, 9.225, 4.703], [7.251, 9.111, 10.204], [0.58, 0.147, 3.035], [1.763, 9.646, 7.297], [5.842, 0.917, 3.536], [4.467, 2.53, 8.861], [2.553, 2.014, 7.187], [3.505, 6.687, 2.247], [9.625, 6.384, 4.742], [7.405, 8.731, 2.498], [3.032, 4.551, 8.055], [2.163, 9.212, 4.61], [4.428, 0.004, 6.115], [9.524, 2.875, 8.414], [9.531, 7.578, 7.314], [0.274, 0.693, 9.109], [8.477, 0.717, 3.862], [7.074, 0.27, 6.852], [1.77, 2.85, 9.581], [2.817, 1.678, 4.405], [2.74, 6.901, 7.193], [0.881, 7.834, 2.646], [9.64, 8.968, 5.025], [1.831, 6.148, 4.333], [6.286, 6.24, 0.938], [10.128, 4.077, 3.069], [8.837, 7.004, 9.851], [7.398, 0.823, 1.674], [6.786, 3.085, 7.464], [5.231, 3.755, 5.459], [2.871, 9.497, 1.994], [0.72, 5.937, 8.632], [10.028, 2.479, 0.844], [6.768, 1.406, 9.481], [3.195, 4.263, 3.307], [5.907, 8.101, 6.758], [0.254, 1.087, 5.544], [6.398, 4.019, 9.85], [2.688, 10.271, 9.796], [3.009, 6.551, 9.819], [6.351, 3.808, 2.202], [8.832, 6.46, 2.107], [1.546, 5.252, 1.383], [3.318, 1.755, 1.573], [5.04, 10.266, 0.635], [4.461, 6.384, 4.603], [6.986, 5.5, 6.271], [7.878, 3.125, 5.118], [0.719, 8.446, 9.362], [4.17, 4.632, 0.779]], "Si": [[6.615, 0.257, 0.351], [2.954, 2.95, 8.436], [5.802, 4.669, 0.931], [6.743, 3.906, 5.983], [3.299, 5.852, 3.664], [5.955, 9.643, 6.158], [0.161, 2.28, 9.564], [3.482, 0.28, 0.927], [1.677, 9.185, 3.01], [2.32, 5.986, 8.456], [10.024, 7.257, 8.816], [1.407, 9.838, 8.892], [7.065, 10.177, 3.292], [3.029, 5.821, 0.981], [9.921, 0.119, 4.393], [6.078, 2.747, 8.905]], "Ta": [[7.657, 7.526, 1.006], [0.113, 6.013, 3.085], [2.624, 0.601, 5.869]], "Y": [[8.315, 2.766, 2.693], [4.839, 6.198, 6.578], [8.669, 1.72, 6.83], [4.658, 2.641, 3.617], [1.048, 7.659, 5.862], [1.618, 3.089, 1.98], [7.991, 7.518, 5.717]]}}, "structure_relaxed_by_dft": {"cubic_cell_side_angstrom": 10.287, "positions_angstrom": {"O": [[6.691, 9.225, 4.694], [7.194, 9.103, 10.181], [0.601, 0.136, 3.048], [1.752, 9.603, 7.319], [5.952, 1.011, 3.561], [4.453, 2.533, 8.869], [2.546, 1.984, 7.216], [3.521, 6.716, 2.251], [9.614, 6.344, 4.72], [7.386, 8.728, 2.476], [2.998, 4.529, 8.103], [2.187, 9.218, 4.638], [4.448, 0.004, 6.114], [9.532, 2.856, 8.4], [9.586, 7.564, 7.314], [0.252, 0.65, 9.107], [8.506, 0.712, 3.872], [7.1, 0.262, 6.842], [1.749, 2.806, 9.611], [2.832, 1.653, 4.453], [2.707, 6.847, 7.192], [0.892, 7.842, 2.699], [9.64, 8.936, 4.999], [1.811, 6.112, 4.3], [6.285, 6.253, 0.947], [10.11, 4.085, 3.017], [8.778, 7.025, 9.801], [7.428, 0.791, 1.65], [6.759, 3.081, 7.454], [5.221, 3.833, 5.468], [2.904, 9.502, 2.024], [0.703, 5.899, 8.706], [9.993, 2.446, 0.829], [6.762, 1.425, 9.491], [3.231, 4.285, 3.261], [5.932, 8.105, 6.751], [0.272, 1.042, 5.56], [6.378, 4.046, 9.824], [2.663, 10.263, 9.826], [3.021, 6.585, 9.806], [6.341, 3.803, 2.174], [8.896, 6.527, 2.052], [1.56, 5.296, 1.358], [3.292, 1.765, 1.585], [5.036, 0.021, 0.658], [4.403, 6.437, 4.626], [6.993, 5.518, 6.288], [7.87, 3.152, 5.129], [0.725, 8.408, 9.412], [4.168, 4.673, 0.767]], "Si": [[6.606, 0.263, 0.342], [2.932, 2.927, 8.461], [5.796, 4.677, 0.916], [6.738, 3.932, 5.989], [3.294, 5.861, 3.651], [5.977, 9.642, 6.148], [0.131, 2.229, 9.557], [3.47, 0.292, 0.943], [1.7, 9.189, 3.028], [2.299, 5.975, 8.479], [10.033, 7.238, 8.829], [1.397, 9.8, 8.908], [7.091, 10.177, 3.297], [3.041, 5.868, 0.974], [9.944, 0.096, 4.394], [6.064, 2.754, 8.896]], "Ta": [[7.654, 7.546, 0.988], [0.113, 6.005, 3.084], [2.635, 0.576, 5.892]], "Y": [[8.288, 2.724, 2.652], [4.827, 6.195, 6.577], [8.688, 1.733, 6.772], [4.639, 2.65, 3.637], [1.067, 7.649, 5.83], [1.61, 3.151, 1.889], [8.006, 7.513, 5.756]]}}, "run_times": ["a learned potential's quench at 7 K/ps in LAMMPS, 4 melts to a run, 4 runs (400 atoms): 3,804 to 3,851 s each on 4 vCPUs (AMD EPYC).", "a learned potential's quench of 6 small cells in LAMMPS (79 atoms): 240 s on 4 vCPUs (AMD EPYC).", "r²SCAN relaxation, 6 runs (76 to 79 atoms): 45 to 86 s each on 16 vCPUs (AMD EPYC, Intel Xeon).", "r²SCAN single point, 6 runs (76 to 79 atoms): 6 to 10 s each on 16 vCPUs (AMD EPYC, Intel Xeon).", "HSE06 single point, 6 runs (76 to 79 atoms): 13 to 40 s each on 16 vCPUs (AMD EPYC, Intel Xeon)."]}